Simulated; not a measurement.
{"formula": "Th3Ni5", "space_group": "P-62m", "property": "orbital make-up of the electronic states", "method": {"name": "r²SCAN, with Löwdin's projections of the states", "program": "our DFT code", "known_error": "In our tests on 61 crystals, our DFT code and VASP agreed within 0.05 eV on a centre and 1 point on a share nine times in ten, but another choice of orbitals often changes a share by 10 to 60% of itself, and typically moves a centre by 0.1 eV, or by 0.3 for an early metal's d and 0.7 for a metal's p."}, "notes": ["Our DFT code projects the states on free atoms' orbitals, made orthogonal by Löwdin's method, and our own script averages over energy, so counts and shares are approximate.", "A shell's centre is the mean energy of the middle 80% of its filled states, over all its element's atoms, and its marks are the means around their 10% and 90% points. Its count includes its share of the bonds, so a formally empty shell has one too.", "Energies are from the Fermi level, and states are counted down to −12 eV, or −17 for Th 6d. A shell may have gaps between its marks, so its centre is a mean and needn't be a level. Weight in a distant band can pull a mark far out, and the centre too.", "Densities of states are of both spins, and are converged to about 5%, except beside narrow peaks and in dips. Those at the Fermi level are averaged over about 0.1 eV, so beside a steep edge they take in its tail.", "The rest of the states lies in shells that aren't named, such as most elements' outer s, or in no orbital, as between the atoms. Most metals' empty p shells aren't projected on, so their neighbours' counts and shares take in part of that weight.", "The d shell of Th is wide enough to take in part of the neighbours' states, so its weight in the filled states and at the Fermi level can be too high.", "The f shell of Th is empty in the free atom, so its count is mixed in from other states, and its weight in the filled states and at the Fermi level depends much on the projection.", "These states are calculated without spin–orbit coupling, which would split Th 5f and Th 6d."], "values": {"filled_shells": {"Th 6d": {"electrons_per_atom": 3.1, "centre_eV": -2.73, "lower_mark_eV": -4.4, "upper_mark_eV": -0.5}, "Th 5f": {"electrons_per_atom": 0.6, "centre_eV": -1.91, "lower_mark_eV": -3.2, "upper_mark_eV": -0.3}, "Ni 3d": {"electrons_per_atom": 8.8, "centre_eV": -2.18, "lower_mark_eV": -3.2, "upper_mark_eV": -1.2}}, "states_at_the_fermi_level_per_eV_per_atom": 0.57, "mean_states_per_eV_per_atom_in_ranges_from_the_fermi_level": {"−1.5 to 0 eV": 1.06, "−0.3 to 0 eV": 0.74, "0 to 0.3 eV": 0.6, "0 to 1.5 eV": 0.73}, "shares_at_the_fermi_level_percent": {"Th 6d": 39, "Ni 3d": 30, "Th 5f": 13, "the rest": 18}, "states_at_the_fermi_level_per_eV_per_atom_of_its_element": {"Th 6d": 0.59, "Th 5f": 0.19, "Ni 3d": 0.28}}, "structure": {"cell": {"a": 6.658, "c": 3.819}, "sites": [["Th", "3f", 0.3512, 0, 0], ["Ni", "2d", "1/3", "2/3", 0.5], ["Ni", "3g", 0.7721, 0, 0.5]], "relaxed_in": "r²SCAN", "starting_structure": "a guess, made by putting other elements into another crystal's structure, and relaxing or resizing it with learned potentials"}, "ground_state": {"method": "r²SCAN", "program": "our DFT code", "energy_above_hull_meV_per_atom": 1, "magnetic_order": "none"}, "notes_on_the_results": {"notes": ["Within 1.5 eV of the Fermi level the density of states, per eV and atom and averaged over about 0.1 eV, is highest (3.55) at the lower end of that range. Within 1.5 eV of the Fermi level it is lowest (0.44) at −0.55 eV."]}, "run_times": {"this_property": ["Our DFT code, r²SCAN single point with density of states (8 atoms, 324 k-points, 2,448-point k-mesh for the density of states): 1.7 min on 4 vCPUs (Intel Xeon)."]}}